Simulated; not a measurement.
{"material": "I4/mmm Pt₂Si(101) on P-3m1 CaO₂H₂(0001)", "family": "metals on semiconductors and insulators", "design": {"substrate": "CaO2H2", "film": "Pt2Si", "fit": 1}, "method": "One abrupt interface between two stoichiometric slabs in vacuum, at 0 K, with the film strained to the substrate. Indices are on the axes of each space group's standard setting. Each crystal was relaxed beforehand in r²SCAN+rVV10 in VASP. The learned potential PET-MAD ranked its faces and endings, and with D3 chose the arrangement, and but for magnetic metals and some other magnets set the film's thinning and inner displacements and each slab's far face, which DFT holds as they are. r²SCAN+rVV10 in our DFT code (PAW, 480 eV, dipole correction) relaxed up to 6 Å on each side of the interface, and the same atoms of each slab alone, for up to three pairs of endings. The values are those of the pair with the highest work of separation less the cost of its two cuts, which is the potential's less what the bare slabs gain in DFT. Band edges are those of the unstrained bulk crystals in HSE06, plus any spin–orbit shift from r²SCAN in VASP, lined up by the atoms' potentials in each slab's middle, and followed to the interface along any field there.", "check_against_measurements": {"summary": "The barriers were compared with published measurements on 249 pairs, whatever face was measured and with a pair's two barriers related by its measured gap, and were 0.45 eV off for electrons and 0.53 for holes (root mean square), with the largest misses on wide gaps. Their differences between two substrates under one metal beat predicting none, though for electrons only narrowly without the gaps of over 5 eV, but those between two metals on one substrate didn't: they were 0.44 eV off against 0.38, though 70% of those measured at 0.2 eV or more had the right sign. The works were compared with those of 62 pairs, mostly from liquid drops on ceramics or glass and then raised by 28% (the median by which the solid metals' calculated surface energies exceed their liquids' measured surface tensions), and were 0.76 J/m² too high on average, most of all on nitrides, SiC and diamond, and their differences were worse than predicting none (1.04 against 0.54 J/m²). The dipole is unchecked. Where two metals' barriers were calculated to differ by 0.65 eV or more, the measured difference was typically a third of that, so a ranking of metals is the calculation's, and may not hold in real contacts. The 25 electron barriers that were calculated at 0.6 eV or less, with 1.5 eV or more for holes, were 0.5 eV too low on average. About a fifth of the library was added after this comparison: most of its magnets, ordered alloys and semimetals, every crystal of over 24 atoms, and those with Pr, Nd or a noble gas. Eleven electron barriers with those metals, seven of them Cr's, were then 0.77 eV off, or 0.43 without Cr on BN, which was 2.2 eV too low. Three more were stopped unfinished.", "properties": {"electron barrier": {"bar": "missed, with an error in a change of substrate of 0.63 eV, against a bar of 0.40 and 1.31 for predicting no change", "least_change_taken_as_resolved": "0.65 eV"}, "hole barrier": {"bar": "missed, with an error in a change of substrate of 0.80 eV, against a bar of 0.40 and 1.71 for predicting no change", "least_change_taken_as_resolved": "0.8 eV"}}, "failed": {"a barrier's change between two metals on one substrate": "an error of 0.44 eV, against a bar of 0.40 and 0.38 for predicting no change", "work of separation": "an error in a change of 1.04 J/m², against a bar of 0.45 and 0.54 for predicting no change"}}, "known_limit": "Against measurements of liquid metals on crystals with a gap, this method's works of separation did worse than predicting no change. They are those of ideal, clean faces, and can be many times the measured ones, above all on diamond, SiC and nitrides.", "warnings": ["Nothing tests how far the two crystals would react in time, or whether this interface could be grown. Other faces, endings or oxygen contents can give very different values."], "substrate": {"formula": "CaO2H2", "space_group": "P-3m1", "lattice_lengths_A": [3.573, 3.573, 4.729], "face": "(0001)", "cells_in_the_ending": 1, "outer_planes_before_relaxing": "H, O at 1.0 Å, Ca at 2.1 Å", "on_the_relaxed_bare_face": "each element's outermost atom lies at a depth of 0.0 Å for H, 1.0 Å for O and 2.1 Å for Ca", "hse06_gap_eV": 6.14, "r2scan_rvv10_gap_without_spin_orbit_coupling_eV": 4.93, "spin_orbit_coupling_included": false, "bare_ionisation_energy_eV": 5.85, "bare_electron_affinity_eV": -0.29}, "film": {"formula": "Pt2Si", "space_group": "I4/mmm", "lattice_lengths_A": [3.938, 3.938, 5.954], "face": "(101)", "cells_in_the_ending": 1, "outer_planes_before_relaxing": "Pt, Si at 0.8 Å, Pt at 1.6 Å", "on_the_relaxed_bare_face": "each element's outermost atom lies at a depth of 0.0 Å for Pt and 0.4 Å for Si", "note": "The lattice lengths are the unstrained crystal's, and the bare levels the strained film's.", "bare_work_function_eV": 5.2}, "fit": "3 cells of Pt₂Si(101) on 4 of CaO₂H₂(0001), with [13-1] along [11-20], in 44.2 Å² and 116 atoms; the film is strained by +4.8% and +0.1% in the plane and −2.5% along its normal", "values": {"electron_barrier_eV": 4.69, "hole_barrier_eV": 1.45, "work_of_separation_J_per_m2": 0.4, "shortest_distance_across_A": 2.41, "interface_dipole_eV": 0.79}, "standard_errors": {}, "definitions": {"electron_barrier_eV": "The substrate's conduction edge less the Fermi level.", "hole_barrier_eV": "The Fermi level less the substrate's valence edge.", "work_of_separation_J_per_m2": "The energy to part the interface into two relaxed slabs, with the film still strained.", "shortest_distance_across_A": "The shortest distance between an atom of the substrate and one of the film.", "interface_dipole_eV": "How far joining raises the film's levels against the substrate's, from where a common vacuum level puts them."}, "search": ["the learned potential PET-MAD, with D3's dispersion, relaxed 32 placings, and has a work of separation of 0.51 J/m² for this one", "CaO₂H₂ ends, before relaxing and in one cell of its face, in H, O at 1.0 Å, Ca at 2.1 Å", "Pt₂Si ends, before relaxing and in one cell of its face, in Pt, Si at 0.8 Å, Pt at 1.6 Å"], "other_endings": [], "bonding": "shortest distance across 2.41 Å (Pt–H, the film's atom first); contacts within 1.17 times their covalent radii and 0.7 Å of both atoms' shortest: none", "structure": {"cell_A": [[7.145, 0.0, 0.0], [-3.573, 6.188, 0.0], [0.0, 0.0, 44.8]], "symbols": "H O Ca O H H O Ca O H H O Ca O H H O Ca O H H O Ca O H H O Ca O H H O Ca O H H O Ca O H H O Ca O H H O Ca O H H O Ca O H H O Ca O H H O Ca O H H O Ca O H H O Ca O H H O Ca O H Pt Si Pt Pt Si Pt Pt Si Pt Pt Si Pt Pt Si Pt Pt Si Pt Pt Si Pt Pt Si Pt Pt Si Pt Pt Si Pt Pt Si Pt Pt Si Pt", "substrate_atoms": 80, "positions_from_the_learned_potential_A": [[1.79, 1.02, 6.86], [1.79, 1.02, 7.82], [-3.57, 6.18, 8.95], [0.01, 2.05, 10.11], [0.0, 2.05, 11.07], [1.78, 1.03, 11.65], [1.79, 1.03, 12.61], [0.0, 0.0, 13.76], [-0.0, 2.06, 14.91], [-0.0, 2.06, 15.87], [1.79, 1.03, 16.37], [1.79, 1.03, 17.34], [0.0, 0.0, 18.49], [-0.0, 2.06, 19.64], [0.0, 2.05, 20.6], [1.78, 0.99, 21.17], [1.78, 1.02, 22.12], [0.0, 0.01, 23.34], [0.01, 2.09, 24.37], [0.04, 2.06, 25.34], [0.01, 4.11, 6.86], [0.0, 4.12, 7.82], [-1.78, 3.09, 8.95], [-1.78, 5.15, 10.11], [-1.79, 5.15, 11.07], [-0.0, 4.12, 11.65], [-0.0, 4.13, 12.61], [-1.79, 3.09, 13.76], [-1.79, 5.16, 14.91], [-1.79, 5.16, 15.87], [-0.0, 4.13, 16.37], [-0.0, 4.13, 17.34], [-1.79, 3.09, 18.49], [-1.79, 5.16, 19.64], [-1.79, 5.15, 20.6], [-0.04, 4.15, 21.16], [-0.02, 4.15, 22.12], [5.35, 3.11, 23.33], [-1.79, 5.17, 24.45], [-1.8, 5.15, 25.41], [5.37, 1.02, 6.86], [5.36, 1.02, 7.82], [0.01, 6.18, 8.95], [3.58, 2.05, 10.11], [3.57, 2.05, 11.07], [5.36, 1.03, 11.65], [5.36, 1.03, 12.61], [3.57, -0.0, 13.76], [3.57, 2.06, 14.91], [3.57, 2.06, 15.87], [5.36, 1.03, 16.37], [5.36, 1.03, 17.34], [3.57, -0.0, 18.49], [3.57, 2.06, 19.64], [3.57, 2.06, 20.6], [5.35, 1.04, 21.19], [5.35, 1.04, 22.15], [3.56, 0.0, 23.34], [3.55, 2.08, 24.37], [3.53, 2.13, 25.34], [3.58, 4.11, 6.86], [3.58, 4.12, 7.82], [1.79, 3.09, 8.95], [1.79, 5.15, 10.11], [1.79, 5.15, 11.07], [3.57, 4.12, 11.65], [3.57, 4.13, 12.61], [1.79, 3.09, 13.76], [1.79, 5.16, 14.91], [1.79, 5.16, 15.87], [3.57, 4.13, 16.37], [3.57, 4.13, 17.34], [1.79, 3.09, 18.49], [1.79, 5.16, 19.64], [1.78, 5.16, 20.6], [3.59, 4.16, 21.16], [3.58, 4.15, 22.12], [1.78, 3.1, 23.25], [1.79, 5.15, 24.37], [1.73, 5.09, 25.34], [-1.68, 4.99, 37.94], [3.08, 5.0, 37.56], [4.27, 2.93, 36.63], [3.07, 5.01, 35.06], [4.26, 2.96, 34.26], [-1.7, 5.03, 33.49], [4.18, 3.09, 31.85], [-1.77, 5.15, 31.09], [2.98, 5.16, 30.29], [-1.78, 5.17, 28.74], [2.98, 1.06, 27.77], [4.18, 3.11, 27.43], [5.46, 0.87, 37.94], [3.08, 0.87, 37.56], [0.7, 4.99, 36.63], [3.07, 0.88, 35.06], [0.68, 5.03, 34.26], [5.44, 0.9, 33.49], [0.61, 5.15, 31.85], [5.37, 1.03, 31.09], [2.98, 1.04, 30.29], [5.36, 1.05, 28.74], [-0.59, 3.11, 27.77], [0.59, 5.18, 27.43], [1.89, 2.93, 37.94], [-0.49, 2.93, 37.56], [0.7, 0.87, 36.63], [-0.5, 2.95, 35.06], [0.68, 0.9, 34.26], [1.87, 2.97, 33.49], [0.61, 1.02, 31.85], [1.8, 3.09, 31.09], [-0.59, 3.1, 30.29], [1.79, 3.11, 28.74], [2.98, 5.17, 27.76], [0.6, 1.04, 27.43]], "relaxed_positions_A": [[1.79, 1.02, 6.86], [1.79, 1.02, 7.82], [-3.57, 6.18, 8.95], [0.01, 2.05, 10.11], [0.0, 2.05, 11.07], [1.78, 1.03, 11.65], [1.79, 1.03, 12.61], [0.0, 0.0, 13.76], [0.0, 2.06, 14.91], [0.0, 2.06, 15.87], [1.79, 1.03, 16.37], [1.79, 1.03, 17.34], [0.0, 0.0, 18.49], [0.0, 2.06, 19.64], [0.0, 2.06, 20.6], [1.78, 0.99, 21.15], [1.78, 1.02, 22.11], [-0.0, 0.01, 23.28], [0.01, 2.08, 24.37], [0.03, 2.14, 25.33], [0.01, 4.11, 6.86], [0.0, 4.12, 7.82], [-1.78, 3.09, 8.95], [-1.78, 5.15, 10.11], [-1.79, 5.15, 11.07], [-0.0, 4.12, 11.65], [0.0, 4.13, 12.61], [-1.79, 3.09, 13.76], [-1.79, 5.16, 14.91], [-1.79, 5.16, 15.87], [0.0, 4.13, 16.37], [0.0, 4.13, 17.34], [-1.79, 3.09, 18.49], [-1.79, 5.16, 19.64], [-1.79, 5.15, 20.6], [-0.04, 4.14, 21.15], [-0.02, 4.14, 22.11], [5.35, 3.1, 23.28], [-1.79, 5.16, 24.44], [-1.79, 5.16, 25.4], [5.37, 1.02, 6.86], [5.36, 1.02, 7.82], [0.01, 6.18, 8.95], [3.58, 2.05, 10.11], [3.57, 2.05, 11.07], [5.36, 1.03, 11.65], [5.36, 1.03, 12.61], [3.57, 0.0, 13.76], [3.57, 2.06, 14.91], [3.57, 2.06, 15.87], [5.36, 1.03, 16.37], [5.36, 1.03, 17.34], [3.57, 0.0, 18.49], [3.57, 2.06, 19.64], [3.57, 2.07, 20.6], [5.35, 1.03, 21.18], [5.35, 1.03, 22.14], [3.56, -0.0, 23.28], [3.55, 2.08, 24.37], [3.47, 2.07, 25.33], [3.58, 4.11, 6.86], [3.58, 4.12, 7.82], [1.79, 3.09, 8.95], [1.79, 5.15, 10.11], [1.79, 5.15, 11.07], [3.57, 4.12, 11.65], [3.57, 4.13, 12.61], [1.79, 3.09, 13.76], [1.79, 5.16, 14.91], [1.79, 5.16, 15.87], [3.57, 4.13, 16.37], [3.57, 4.13, 17.34], [1.79, 3.09, 18.49], [1.79, 5.16, 19.64], [1.78, 5.16, 20.6], [3.6, 4.15, 21.15], [3.58, 4.14, 22.11], [1.78, 3.1, 23.21], [1.78, 5.14, 24.37], [1.82, 5.07, 25.33], [-1.69, 5.01, 37.93], [3.07, 5.01, 37.55], [4.27, 2.95, 36.62], [3.07, 5.03, 35.05], [4.25, 2.98, 34.25], [-1.71, 5.05, 33.48], [4.18, 3.1, 31.84], [-1.78, 5.16, 31.08], [2.98, 5.16, 30.29], [-1.78, 5.17, 28.72], [2.98, 1.04, 27.82], [4.17, 3.11, 27.4], [5.46, 0.88, 37.93], [3.07, 0.89, 37.55], [0.69, 5.01, 36.62], [3.07, 0.9, 35.05], [0.68, 5.04, 34.25], [5.44, 0.92, 33.48], [0.6, 5.17, 31.84], [5.37, 1.04, 31.08], [2.98, 1.04, 30.29], [5.36, 1.04, 28.72], [-0.59, 3.1, 27.82], [0.6, 5.17, 27.4], [1.88, 2.95, 37.93], [-0.5, 2.95, 37.55], [0.69, 0.88, 36.62], [-0.51, 2.96, 35.05], [0.68, 0.92, 34.25], [1.86, 2.98, 33.48], [0.6, 1.04, 31.84], [1.79, 3.1, 31.08], [-0.59, 3.1, 30.29], [1.79, 3.1, 28.72], [2.98, 5.17, 27.81], [0.6, 1.04, 27.4]], "largest_force_eV_per_A": 0.034}, "run_times": ["structure search with the learned potential PET-MAD and D3 (116 atoms): 243 s on 16 vCPUs (AMD EPYC).", "r²SCAN+rVV10 potentials and edges of a bulk crystal in our DFT code (5 atoms): 5 s on 16 vCPUs (AMD EPYC).", "HSE06 band edges of a bulk crystal in our DFT code (5 atoms): 4 s on 16 vCPUs (AMD EPYC).", "r²SCAN+rVV10 relaxation of a slab in our DFT code, 3 runs (36 to 116 atoms): 62 to 567 s each on 16 vCPUs (AMD EPYC, Intel Xeon).", "r²SCAN+rVV10 single point of a slab in our DFT code, 3 runs (36 to 116 atoms): 56 to 297 s each on 16 vCPUs (AMD EPYC, Intel Xeon)."]}